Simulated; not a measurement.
{"material": "P4/nmm PbBrF(001) on R3m GeTe(11-20)", "family": "junctions of semiconductors and insulators", "design": {"substrate": "GeTe", "film": "PbBrF", "fit": 1}, "method": "One abrupt interface between two stoichiometric slabs in vacuum, at 0 K, with the film strained to the substrate. Indices are on the axes of each space group's standard setting. Each crystal was relaxed beforehand in r²SCAN+rVV10 in VASP. The learned potential PET-MAD ranked its faces and endings, and with D3 chose the arrangement, and but for magnetic metals and some other magnets set the film's thinning and inner displacements and each slab's far face, which DFT holds as they are. r²SCAN+rVV10 in our DFT code (PAW, 480 eV, dipole correction) relaxed up to 6 Å on each side of the interface, and the same atoms of each slab alone, for up to three pairs of endings. The values are those of the pair with the highest work of separation less the cost of its two cuts, which is the potential's less what the bare slabs gain in DFT. Band edges are those of the unstrained bulk crystals in HSE06, plus any spin–orbit shift, lined up by the atoms' potentials in each slab's middle, and followed to the interface along any field there. The spin–orbit shifts of GeTe and PbBrF are HSE06's own, on that build. They're how far the whole zone's edges move, against the mean potential, when the coupling is turned on.", "check_against_measurements": {"summary": "The valence offsets were compared with published measurements on 103 pairs, whatever face was measured, and the conduction offsets on 40, many of them derived from measured gaps. They were 0.91 and 0.93 eV off (root mean square). Half of the valence offsets were within 0.38 eV, but 19 missed by over 1 eV, and the worst by 3.9 eV. Sorted afterwards, those with a face that is said to be made neutral by a partly filled plane, or with a warning of a field, did no better than predicting no change, and those with a gap of over 6 eV were about 1.2 eV off. The work and the dipole are unchecked. About a fifth of the library was added after this comparison: most of its magnets, ordered alloys and semimetals, every crystal of over 24 atoms, and those with Pr, Nd or a noble gas.", "properties": {"valence offset": {"bar": "missed, with a mean error in a change of 0.92 eV, against a bar of 0.35 and 1.76 for predicting no change", "least_change_taken_as_resolved": "0.95 eV"}, "conduction offset": {"bar": "missed, with a mean error in a change of 0.70 eV, against a bar of 0.35 and 1.42 for predicting no change", "least_change_taken_as_resolved": "0.95 eV"}}}, "known_limit": "Our DFT code often warns that a k-mesh, which is shifted off Γ, lacks the crystal's symmetry. For 107 bulk crystals with that warning, the HSE06 gaps were within 0.1 eV of VASP's. Its effect on the slabs is untested.", "warnings": ["Nothing tests how far the two crystals would react in time, or whether this interface could be grown. Other faces, endings or oxygen contents can give very different values."], "caution": "Some of these results are doubtful; see the notes after them.", "substrate": {"formula": "GeTe", "space_group": "R3m", "lattice_lengths_A": [4.177, 4.177, 10.751], "face": "(11-20)", "cells_in_the_ending": 1, "outer_planes_before_relaxing": "GeTe, GeTe at 2.1 Å", "on_the_relaxed_bare_face": "each element's outermost atom lies at a depth of 0.0 Å for Te and 0.2 Å for Ge", "hse06_gap_eV": 0.6, "r2scan_rvv10_gap_without_spin_orbit_coupling_eV": 0.55, "spin_orbit_coupling_included": true, "bare_ionisation_energy_eV": 4.68, "bare_electron_affinity_eV": 4.08}, "film": {"formula": "PbBrF", "space_group": "P4/nmm", "lattice_lengths_A": [4.174, 4.174, 7.55], "face": "(001)", "cells_in_the_ending": 1, "outer_planes_before_relaxing": "Br, Pb at 1.2 Å, F₂ at 2.6 Å", "on_the_relaxed_bare_face": "each element's outermost atom lies at a depth of 0.0 Å for Br, 1.3 Å for Pb and 2.7 Å for F", "note": "The lattice lengths are the unstrained crystal's, and the bare levels the strained film's.", "hse06_gap_eV": 3.18, "r2scan_rvv10_gap_without_spin_orbit_coupling_eV": 2.93, "spin_orbit_coupling_included": true, "bare_ionisation_energy_eV": 7.6, "bare_electron_affinity_eV": 4.42}, "fit": "3 cells of PbBrF(001) on 2 of GeTe(11-20), with [100] along [1-10-1], in 51.9 Å² and 98 atoms; the film is strained by +4.1% and −4.7% in the plane and +1.0% along its normal", "values": {"valence_offset_eV": -2.87, "conduction_offset_eV": -0.29, "work_of_separation_J_per_m2": 0.32, "shortest_distance_across_A": 3.42, "interface_dipole_eV": 0.05, "alignment": "staggered (type II), with the lower conduction edge in PbBrF and the higher valence edge in GeTe"}, "standard_errors": {}, "definitions": {"valence_offset_eV": "The film's valence edge less the substrate's.", "conduction_offset_eV": "The film's conduction edge less the substrate's.", "work_of_separation_J_per_m2": "The energy to part the interface into two relaxed slabs, with the film still strained.", "shortest_distance_across_A": "The shortest distance between an atom of the substrate and one of the film.", "interface_dipole_eV": "How far joining raises the film's levels against the substrate's, from where a common vacuum level puts them."}, "search": ["the learned potential PET-MAD, with D3's dispersion, relaxed 32 placings, and has a work of separation of 0.31 J/m² for this one", "GeTe ends, before relaxing and in one cell of its face, in GeTe, GeTe at 2.1 Å", "PbBrF ends, before relaxing and in one cell of its face, in Br, Pb at 1.2 Å, F₂ at 2.6 Å"], "other_endings": [], "bonding": "shortest distance across 3.42 Å (Br–Ge, the film's atom first); contacts within 1.17 times their covalent radii and 0.7 Å of both atoms' shortest: none", "structure": {"cell_A": [[4.32, 0.0, 0.0], [0.562, 12.004, 0.0], [0.0, 0.0, 57.6]], "symbols": "Ge Te Ge Te Ge Te Ge Te Ge Te Ge Te Ge Te Ge Te Ge Te Ge Te Ge Te Ge Te Ge Te Ge Te Ge Te Ge Te Ge Te Ge Te Ge Te Ge Te Ge Te Ge Te Br Pb F F Pb Br Br Pb F F Pb Br Br Pb F F Pb Br Br Pb F F Pb Br Br Pb F F Pb Br Br Pb F F Pb Br Br Pb F F Pb Br Br Pb F F Pb Br Br Pb F F Pb Br", "substrate_atoms": 44, "positions_from_the_learned_potential_A": [[4.3, 6.07, 6.88], [4.1, 2.76, 6.61], [2.08, 2.94, 8.49], [2.08, 5.78, 8.68], [4.51, 6.08, 10.95], [4.14, 2.79, 10.87], [2.28, 2.99, 12.94], [2.13, 5.79, 12.94], [4.58, 5.99, 15.02], [4.15, 2.79, 15.02], [2.28, 2.99, 17.11], [2.13, 5.79, 17.11], [4.58, 5.99, 19.2], [4.15, 2.79, 19.2], [2.28, 2.99, 21.29], [2.13, 5.79, 21.29], [4.51, 6.07, 23.28], [4.14, 2.79, 23.34], [2.06, 2.96, 25.66], [2.08, 5.78, 25.51], [4.32, 6.04, 27.35], [4.1, 2.83, 27.53], [4.02, 0.07, 6.88], [4.39, 8.76, 6.61], [2.36, 8.94, 8.49], [2.36, 11.78, 8.68], [4.23, 0.08, 10.95], [4.42, 8.8, 10.87], [2.56, 8.99, 12.94], [2.41, 11.8, 12.94], [4.86, 11.99, 15.02], [4.43, 8.8, 15.02], [2.56, 8.99, 17.11], [2.41, 11.8, 17.11], [4.86, 11.99, 19.2], [4.43, 8.8, 19.2], [2.56, 8.99, 21.29], [2.41, 11.8, 21.29], [4.24, 0.07, 23.3], [4.42, 8.8, 23.35], [2.35, 8.91, 25.7], [2.35, 11.78, 25.67], [4.02, 0.12, 27.47], [4.39, 8.73, 27.56], [4.05, 3.7, 50.99], [1.78, 1.68, 49.7], [1.89, 3.69, 48.21], [3.95, 1.69, 48.24], [4.04, 3.69, 46.76], [1.79, 1.69, 45.53], [4.04, 3.69, 43.25], [1.79, 1.69, 42.04], [1.88, 3.69, 40.56], [3.95, 1.69, 40.59], [4.04, 3.69, 39.11], [1.79, 1.69, 37.91], [4.04, 3.69, 35.63], [1.79, 1.73, 34.47], [1.9, 3.73, 32.87], [3.96, 1.77, 32.99], [3.98, 3.67, 31.41], [1.8, 1.59, 30.32], [4.42, 11.7, 50.99], [2.15, 9.69, 49.7], [2.26, 11.69, 48.21], [4.33, 9.69, 48.24], [4.42, 11.69, 46.76], [2.16, 9.69, 45.53], [4.42, 11.69, 43.25], [2.17, 9.69, 42.04], [2.26, 11.69, 40.56], [4.32, 9.69, 40.59], [4.42, 11.69, 39.11], [2.16, 9.69, 37.91], [4.42, 11.69, 35.63], [2.16, 9.66, 34.5], [2.27, 11.7, 33.05], [4.32, 9.63, 33.02], [4.41, 11.68, 31.63], [2.18, 9.79, 30.37], [4.24, 7.7, 50.99], [1.96, 5.69, 49.7], [2.07, 7.69, 48.21], [4.14, 5.69, 48.24], [4.23, 7.69, 46.76], [1.98, 5.69, 45.53], [4.23, 7.69, 43.25], [1.98, 5.69, 42.04], [2.07, 7.69, 40.56], [4.14, 5.69, 40.59], [4.23, 7.69, 39.11], [1.98, 5.69, 37.91], [4.23, 7.69, 35.63], [1.97, 5.68, 34.39], [2.08, 7.65, 32.91], [4.14, 5.68, 32.9], [4.23, 7.71, 31.46], [1.99, 5.73, 30.03]], "relaxed_positions_A": [[4.3, 6.07, 6.88], [4.1, 2.76, 6.61], [2.08, 2.94, 8.49], [2.08, 5.78, 8.68], [4.51, 6.08, 10.95], [4.14, 2.79, 10.87], [2.28, 2.99, 12.94], [2.13, 5.79, 12.94], [4.58, 5.99, 15.02], [4.15, 2.79, 15.02], [2.28, 2.99, 17.11], [2.13, 5.79, 17.11], [4.58, 5.99, 19.2], [4.15, 2.79, 19.2], [2.28, 2.99, 21.29], [2.13, 5.79, 21.29], [4.49, 6.07, 23.27], [4.12, 2.78, 23.37], [2.06, 2.96, 25.64], [2.07, 5.79, 25.48], [4.29, 6.05, 27.31], [4.07, 2.83, 27.52], [4.02, 0.07, 6.88], [4.39, 8.76, 6.61], [2.36, 8.94, 8.49], [2.36, 11.78, 8.68], [4.23, 0.08, 10.95], [4.42, 8.8, 10.87], [2.56, 8.99, 12.94], [2.41, 11.8, 12.94], [4.86, 11.99, 15.02], [4.43, 8.8, 15.02], [2.56, 8.99, 17.11], [2.41, 11.8, 17.11], [4.86, 11.99, 19.2], [4.43, 8.8, 19.2], [2.56, 8.99, 21.29], [2.41, 11.8, 21.29], [4.23, 0.07, 23.29], [4.39, 8.79, 23.38], [2.34, 8.92, 25.67], [2.32, 11.79, 25.65], [3.99, 0.15, 27.48], [4.37, 8.7, 27.53], [4.05, 3.7, 50.96], [1.78, 1.69, 49.66], [1.88, 3.69, 48.17], [3.95, 1.69, 48.2], [4.04, 3.69, 46.72], [1.79, 1.69, 45.5], [4.04, 3.69, 43.21], [1.79, 1.69, 42.01], [1.88, 3.69, 40.53], [3.95, 1.69, 40.55], [4.04, 3.69, 39.07], [1.79, 1.69, 37.87], [4.04, 3.69, 35.59], [1.8, 1.73, 34.41], [1.89, 3.73, 32.85], [3.96, 1.76, 32.96], [4.01, 3.68, 31.41], [1.79, 1.59, 30.31], [4.42, 11.7, 50.96], [2.15, 9.69, 49.66], [2.26, 11.7, 48.17], [4.33, 9.7, 48.2], [4.41, 11.7, 46.72], [2.16, 9.7, 45.5], [4.42, 11.7, 43.21], [2.16, 9.69, 42.01], [2.26, 11.7, 40.53], [4.32, 9.7, 40.55], [4.42, 11.7, 39.07], [2.16, 9.7, 37.87], [4.42, 11.7, 35.59], [2.16, 9.67, 34.42], [2.26, 11.7, 33.02], [4.31, 9.64, 32.98], [4.42, 11.69, 31.59], [2.17, 9.78, 30.35], [4.24, 7.7, 50.96], [1.96, 5.69, 49.66], [2.07, 7.69, 48.17], [4.14, 5.69, 48.2], [4.23, 7.7, 46.72], [1.97, 5.69, 45.5], [4.23, 7.69, 43.21], [1.98, 5.69, 42.01], [2.07, 7.69, 40.53], [4.13, 5.69, 40.55], [4.23, 7.69, 39.07], [1.97, 5.69, 37.87], [4.23, 7.69, 35.59], [1.97, 5.69, 34.34], [2.07, 7.66, 32.87], [4.13, 5.69, 32.87], [4.24, 7.72, 31.44], [1.98, 5.71, 30.06]], "largest_force_eV_per_A": 0.074}, "notes_on_the_results": {"warnings": ["The comparison with measurements had no search of the whole zone, and took every spin–orbit shift from r²SCAN, so it doesn't test how the edges of GeTe and PbBrF are found here."]}, "run_times": ["structure search with the learned potential PET-MAD and D3 (98 atoms): 251 s on 16 vCPUs (AMD EPYC).", "r²SCAN+rVV10 potentials and edges of a bulk crystal in our DFT code, 2 runs (2 to 6 atoms): 6 to 11 s each on 16 vCPUs (AMD EPYC).", "HSE06 band edges of a bulk crystal in our DFT code, 2 runs (2 to 6 atoms): 7 to 11 s each on 16 vCPUs (AMD EPYC).", "r²SCAN+rVV10 relaxation of a slab in our DFT code, 3 runs (44 to 98 atoms): 55 to 219 s each on 16 vCPUs (AMD EPYC).", "r²SCAN+rVV10 single point of a slab in our DFT code, 3 runs (44 to 98 atoms): 24 to 110 s each on 16 vCPUs (AMD EPYC).", "HSE06 band edges of GeTe, at listed points and over the zone, in our DFT code (2 atoms): 11 s on 16 vCPUs (AMD EPYC).", "HSE06 band edges of GeTe over the zone, without and with spin–orbit coupling, each started from r²SCAN, in our DFT code (2 atoms): 110 s on 16 vCPUs (Intel Xeon).", "HSE06 band edges of PbBrF, at listed points and over the zone, in our DFT code (6 atoms): 11 s on 16 vCPUs (AMD EPYC).", "HSE06 band edges of PbBrF over the zone, without and with spin–orbit coupling, each started from r²SCAN, in our DFT code (6 atoms): 114 s on 16 vCPUs (Intel Xeon)."]}